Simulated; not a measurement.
{"formula": "Cs2VPoSe2", "space_group": "C2/m", "property": "orbital make-up of the electronic states", "method": {"name": "r²SCAN+rVV10, with Löwdin's projections of the states", "program": "our DFT code", "known_error": "In our tests on 61 crystals, our DFT code and VASP agreed within 0.05 eV on a centre and 1 point on a share nine times in ten, but another choice of orbitals often changes a share by 10 to 60% of itself, and typically moves a centre by 0.1 eV, or by 0.3 for an early metal's d and 0.7 for a metal's p."}, "notes": ["Our DFT code projects the states on free atoms' orbitals, made orthogonal by Löwdin's method, and our own script averages over energy, so counts and shares are approximate.", "A shell's centre is the mean energy of the middle 80% of its filled states, over all its element's atoms, and its marks are the means around their 10% and 90% points. Its count includes its share of the bonds, so a formally empty shell has one too.", "Energies are from the valence-band top, and states are counted down to −17 eV. A shell may have gaps between its marks, so its centre is a mean and needn't be a level. Weight in a distant band can pull a mark far out, and the centre too.", "The shares of the highest filled and the lowest empty state are means over any states that are degenerate with them. Those within 0.3 eV can differ, since a flatter band nearby can outweigh that state.", "The rest of the states lies in shells that aren't named, such as most elements' outer s, or in no orbital, as between the atoms. Most metals' empty p shells aren't projected on, so their neighbours' counts and shares take in part of that weight.", "The empty d shell of Cs isn't projected on, so the other atoms' shares take in part of that weight.", "These states are calculated without spin–orbit coupling, which would split Cs 5p, Po 6p and Se 4p.", "The remaining notes are on the crystal's structure and ground state.", "Nearly all the compounds of Po from which the hull is built are copies of like elements' compounds, so a missing competing phase is likelier than usual.", "Without a U, the gap in r²SCAN+rVV10 of a compound with moments on an open d shell can be several times too narrow.", "r²SCAN+rVV10 can choose the wrong magnetic order, or give one to a crystal that really has none."], "caution": "The crystal's structure or ground state is in some doubt; see the notes after the results.", "structure": {"cell": {"a": 14.414, "b": 7.621, "c": 10.514, "beta": 125.01}, "sites": [["Cs", "4i", 0.0732, 0, 0.3535], ["Cs", "4i", 0.269, 0, 0.1553], ["V", "4i", 0.3988, 0, 0.8435], ["Po", "4i", 0.4021, 0, 0.6002], ["Se", "4g", 0, 0.2528, 0], ["Se", "4i", 0.2183, 0, 0.776]], "relaxed_in": "r²SCAN+rVV10", "starting_structure": "a guess, made by putting other elements into another crystal's structure, with its cell estimated from like compounds, by learned potentials and a fit to DFT's volumes"}, "values": {"filled_shells": {"Cs 5p": {"electrons_per_atom": 6.0, "centre_eV": -8.64, "lower_mark_eV": -8.8, "upper_mark_eV": -8.5}, "V 3d": {"electrons_per_atom": 3.8, "centre_eV": -1.89, "lower_mark_eV": -4.0, "upper_mark_eV": -0.1}, "Po 6p": {"electrons_per_atom": 4.8, "centre_eV": -1.3, "lower_mark_eV": -2.4, "upper_mark_eV": -0.6}, "Se 4p": {"electrons_per_atom": 4.8, "centre_eV": -2.46, "lower_mark_eV": -3.6, "upper_mark_eV": -1.1}}, "shares_within_0.3_eV_of_the_valence_band_top_percent": {"V 3d": 78, "Se 4p": 10, "Po 6p": 6, "the rest": 6}, "shares_within_0.3_eV_of_the_conduction_band_bottom_percent": {"V 3d": 70, "Po 6p": 12, "Se 4p": 12, "the rest": 5}, "shares_of_the_highest_filled_state_percent": {"V 3d": 78, "Se 4p": 10, "Po 6p": 6, "the rest": 6}, "shares_of_the_lowest_empty_state_percent": {"V 3d": 71, "Po 6p": 13, "Se 4p": 9, "the rest": 7}}, "ground_state": {"method": "r²SCAN+rVV10", "program": "our DFT code", "energy_above_hull_meV_per_atom": 60, "magnetic_order": "antiferromagnetic"}, "notes_on_the_results": {"notes": ["The highest energy at which Cs 5p holds most of the states is −8.43 eV, and the next band begins 4.30 eV above that.", "The remaining notes are on the crystal's structure and ground state.", "The ground state's band edges weren't searched for again with spin–orbit coupling, so its gap with that may be too wide."]}, "run_times": {"this_property": ["Our DFT code, r²SCAN+rVV10 single point with density of states (24 atoms, 48 k-points, 210-point k-mesh for the density of states, spin-polarised): 16 min on 16 vCPUs (Intel Xeon)."]}}